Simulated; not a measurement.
{"formula": "FrSnP", "space_group": "P6_3mc", "property": "effective masses", "method": {"name": "r²SCAN+rVV10 without spin–orbit coupling or phonons, as the bare bands' conductivity masses, averaged over each edge's carriers at 300 K", "program": "The DFT code and BoltzTraP2 26.3.1", "known_error": "In our tests against HSE06 with spin–orbit coupling, r²SCAN's mean masses were 8% off for the electrons of 12 semiconductors and 13% off for the holes of nine, which were mostly too light."}, "notes": ["A carrier's mass is the harmonic mean over directions.", "The distance to the next band is the least at one k-point, among the states within 0.1 eV of the edge.", "Spin–orbit coupling on its heavy atoms can change the masses markedly.", "Coordinates of k are in the reciprocal axes of the conventional cell.", "The remaining notes are on the crystal's structure and ground state.", "Nearly all the compounds of Fr from which the hull is built are copies of like elements' compounds, so a missing competing phase is likelier than usual."], "caution": "Some of these results are doubtful; see the notes after them.", "values": {"electron_mass_mₑ": 0.18, "electron_masses_by_direction_mₑ": {"in the ab plane": 0.21, "along c": 0.14}, "electron_density_of_states_mass_mₑ": 0.18, "effective_density_of_conduction_states_at_300_K_per_cm3": 1.9e+18, "conduction_bottom_at": "Γ", "distance_to_the_next_conduction_band_eV": 0.53, "hole_mass_mₑ": 0.32, "hole_masses_by_direction_mₑ": {"in the ab plane": 0.94, "along c": 0.14}, "hole_density_of_states_mass_mₑ": 0.96, "effective_density_of_valence_states_at_300_K_per_cm3": 2.4e+19, "valence_top_at": "near k = (0.05, 0, 0)", "distance_to_the_next_valence_band_eV": 1.1}, "structure": {"cell": {"a": 4.092, "c": 14.123}, "sites": [["Fr", "2b", "1/3", "2/3", 0], ["Sn", "2a", 0, 0, 0.2298], ["P", "2b", "1/3", "2/3", 0.3167]], "relaxed_in": "r²SCAN+rVV10", "starting_structure": "a guess, made by putting other elements into another crystal's structure, with its cell estimated from like compounds, by learned potentials and a fit to DFT's volumes"}, "ground_state": {"method": "r²SCAN+rVV10", "program": "dft", "energy_above_hull_meV_per_atom": 29, "magnetic_order": "none"}, "notes_on_the_results": {"notes": ["HSE06 puts the valence top at Γ, so the holes' masses may differ from these.", "The remaining notes are on the crystal's structure and ground state.", "At its size, the gap in r²SCAN+rVV10 is typically 20 to 40% too narrow, by our tests, and can be under half the real one."]}, "run_times": {"this_property": ["r²SCAN+rVV10 single point with band energies, 4 runs (6 atoms, 192 k-points): from 29 s (bands at 1 k-point) to 58 s (bands at 102 k-points) on 4 vCPUs (Intel Xeon), summing to 2.8 min.", "r²SCAN+rVV10 single point with band energies, 3 runs (6 atoms, 192 k-points): from 24 s (bands at 158 k-points) to 48 s (bands at 320 k-points) on 16 vCPUs (Intel Xeon), summing to 1.7 min.", "BoltzTraP2, band interpolation and Boltzmann transport (6 atoms, 3 bands, 361 irreducible k-points): 13 s on 4 vCPUs (Intel Xeon).", "Together these used 39 vCPU-minutes."]}}